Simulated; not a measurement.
{"formula": "Gd5As2O10Br", "space_group": "C2/m", "property": "magnetic ground state among collinear orders", "method": {"name": "r²SCAN", "program": "dft", "known_error": "On compounds whose moments are Gd's in our tests, it told rightly whether a magnet has a net moment or is an antiferromagnet in 74 of 88, and gave a net moment to 14 of the 68 antiferromagnets. Its competing phases and elements may have used any of our builds. Put on one zero, their energies agreed within 0.13 meV per atom in nine of ten, but about one magnetic run in fifty ended in another state."}, "notes": ["The moments are spins alone, and a site's is that within a sphere whose radius is about 0.4 of its atom's shortest bond.", "A label such as Gd1 counts that element's sites, in the structure's order.", "The gap in r²SCAN is typically 20 to 30% too narrow, by our tests."], "caution": "Some of these results are doubtful; see the notes after them.", "values": {"magnetic_order": "antiferromagnetic", "kind_of_order_is_decided_in_this_method": true, "net_moment_μB_per_formula_unit": 0.0, "site_moments_μB": {"Gd1": [6.89, -6.89], "Gd2": [6.86, -6.86], "Gd3": [6.84, -6.84]}, "list_of_orders": [{"order": "the ground state's order (spins opposed in all of the Gd2–Gd3 pairs at 3.58 Å, all of the Gd2–Gd2 pairs at 3.59 Å, all of the Gd1–Gd2 pairs at 3.73 Å, all of the Gd3–Gd3 pairs at 3.74 Å, all at 6.73 Å and all of the Gd2–Gd2 pairs at 6.86 Å)", "energy_meV_per_magnetic_atom": -3.4}, {"order": "spins opposed in all of the Gd2–Gd3 pairs at 3.58 Å, all of the Gd2–Gd2 pairs at 3.59 Å, all of the Gd1–Gd2 pairs at 3.73 Å, none of the Gd3–Gd3 pairs at 3.74 Å, none at 6.73 Å and none of the Gd2–Gd2 pairs at 6.86 Å", "energy_meV_per_magnetic_atom": -3.2}, {"order": "spins opposed in all of the Gd2–Gd3 pairs at 3.58 Å, half of the Gd2–Gd2 pairs at 3.59 Å, all of the Gd1–Gd2 pairs at 3.73 Å, all of the Gd3–Gd3 pairs at 3.74 Å, none at 6.73 Å and none of the Gd2–Gd2 pairs at 6.86 Å", "energy_meV_per_magnetic_atom": -2.9}, {"order": "parallel spins", "energy_meV_per_magnetic_atom": 0}]}, "structure": {"cell": {"a": 12.191, "b": 5.601, "c": 8.902, "beta": 116.11}, "sites": [["Gd", "2a", 0, 0, 0], ["Gd", "4i", 0.2554, 0, 0.877], ["Gd", "4i", 0.4995, 0, 0.7095], ["As", "4i", 0.217, 0, 0.3907], ["O", "4i", 0.3637, 0, 0.4002], ["O", "8j", 0.1197, 0.2533, 0.9135], ["O", "8j", 0.1424, 0.2362, 0.2427], ["Br", "2c", 0, 0, 0.5]], "relaxed_in": "r²SCAN", "starting_structure": "a guess, made by putting other elements into another crystal's structure, and relaxing or resizing it with learned potentials"}, "ground_state": {"method": "r²SCAN", "program": "dft", "energy_above_hull_meV_per_atom": 0}, "notes_on_the_results": {"notes": ["By their coarse meshes of k-points, the list's energies can be several meV off.", "Spins are opposed in all of the Gd2–Gd3 pairs at 3.58 Å and in all of the Gd2–Gd2 pairs at 3.59 Å. The pairs that Br bridges at over 140° are Gd–Br–Gd at 6.73 Å (180°) and 6.86 Å (180°), all opposed.", "This is the lowest state found from 30 collinear starts. The list's distances and energies, per Gd, are from rougher runs with fewer k-points, on the structure relaxed from parallel spins. With the full k-points, and relaxed only where that promised a gain, this state lies 3.4 meV per Gd below parallel spins. Relaxing this order promised next to no gain, so its structure is the one to which the parallel start relaxed. The list leaves out further states, from −2.9 up."]}}